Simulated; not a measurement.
{"material": "Fm-3m Rb₂S(111) on Amm2 BaTiO₃(100)", "family": "junctions of semiconductors and insulators", "design": {"substrate": "BaTiO3 Amm2", "film": "Rb2S", "fit": 1}, "method": "One abrupt interface between two stoichiometric slabs in vacuum, at 0 K, with the film strained to the substrate. Indices are on the axes of each space group's standard setting. Each crystal was relaxed beforehand in r²SCAN+rVV10 in VASP. The learned potential PET-MAD ranked its faces and endings, and with D3 chose the arrangement, and but for magnetic metals and some other magnets set the film's thinning and inner displacements and each slab's far face, which DFT holds as they are. r²SCAN+rVV10 in our DFT code (PAW, 480 eV, dipole correction) relaxed up to 6 Å on each side of the interface, and the same atoms of each slab alone, for up to three pairs of endings. The values are those of the pair with the highest work of separation less the cost of its two cuts, which is the potential's less what the bare slabs gain in DFT. Band edges are those of the unstrained bulk crystals in HSE06, plus any spin–orbit shift from r²SCAN in VASP, lined up by the atoms' potentials in each slab's middle, and followed to the interface along any field there.", "check_against_measurements": {"summary": "The valence offsets were compared with published measurements on 103 pairs, whatever face was measured, and the conduction offsets on 40, many of them derived from measured gaps. They were 0.91 and 0.93 eV off (root mean square). Half of the valence offsets were within 0.38 eV, but 19 missed by over 1 eV, and the worst by 3.9 eV. Sorted afterwards, those with a face that is said to be made neutral by a partly filled plane, or with a warning of a field, did no better than predicting no change, and those with a gap of over 6 eV were about 1.2 eV off. The work and the dipole are unchecked. About a fifth of the library was added after this comparison: most of its magnets, ordered alloys and semimetals, every crystal of over 24 atoms, and those with Pr, Nd or a noble gas.", "properties": {"valence offset": {"bar": "missed, with a mean error in a change of 0.92 eV, against a bar of 0.35 and 1.76 for predicting no change", "least_change_taken_as_resolved": "0.95 eV"}, "conduction offset": {"bar": "missed, with a mean error in a change of 0.70 eV, against a bar of 0.35 and 1.42 for predicting no change", "least_change_taken_as_resolved": "0.95 eV"}}}, "known_limit": "Our DFT code often warns that a k-mesh, which is shifted off Γ, lacks the crystal's symmetry. For 107 bulk crystals with that warning, the HSE06 gaps were within 0.1 eV of VASP's. Its effect on the slabs is untested.", "warnings": ["Nothing tests how far the two crystals would react in time, or whether this interface could be grown. Other faces, endings or oxygen contents can give very different values."], "caution": "Some of these results are doubtful; see the notes after them.", "substrate": {"formula": "BaTiO3", "space_group": "Amm2", "lattice_lengths_A": [3.972, 5.668, 5.683], "face": "(100)", "cells_in_the_ending": 1, "outer_planes_before_relaxing": "TiO₂, BaO at 2.0 Å", "on_the_relaxed_bare_face": "each element's outermost atom lies at a depth of 0.0 Å for O, 0.1 Å for Ti and 1.9 Å for Ba", "hse06_gap_eV": 3.52, "r2scan_rvv10_gap_without_spin_orbit_coupling_eV": 2.44, "spin_orbit_coupling_included": true, "bare_ionisation_energy_eV": 7.51, "bare_electron_affinity_eV": 4.0}, "film": {"formula": "Rb2S", "space_group": "Fm-3m", "lattice_lengths_A": [7.717, 7.717, 7.717], "face": "(111)", "cells_in_the_ending": 1, "outer_planes_before_relaxing": "Rb, S at 1.1 Å, Rb at 2.2 Å", "on_the_relaxed_bare_face": "each element's outermost atom lies at a depth of 0.0 Å for Rb and 1.1 Å for S", "note": "The lattice lengths are the unstrained crystal's, and the bare levels the strained film's.", "hse06_gap_eV": 2.96, "r2scan_rvv10_gap_without_spin_orbit_coupling_eV": 2.27, "spin_orbit_coupling_included": true, "bare_ionisation_energy_eV": 3.51, "bare_electron_affinity_eV": 0.55}, "fit": "3 cells of Rb₂S(111) on 5 of BaTiO₃(100), with [10-1] along [010], in 80.5 Å² and 170 atoms; the film is strained by +3.9% and +0.2% in the plane and −1.8% along its normal", "values": {"valence_offset_eV": 1.49, "conduction_offset_eV": 0.93, "work_of_separation_J_per_m2": 0.83, "shortest_distance_across_A": 2.37, "interface_dipole_eV": -2.51, "alignment": "staggered (type II), with the lower conduction edge in BaTiO₃ and the higher valence edge in Rb₂S"}, "standard_errors": {}, "definitions": {"valence_offset_eV": "The film's valence edge less the substrate's.", "conduction_offset_eV": "The film's conduction edge less the substrate's.", "work_of_separation_J_per_m2": "The energy to part the interface into two relaxed slabs, with the film still strained.", "shortest_distance_across_A": "The shortest distance between an atom of the substrate and one of the film.", "interface_dipole_eV": "How far joining raises the film's levels against the substrate's, from where a common vacuum level puts them."}, "search": ["the learned potential PET-MAD, with D3's dispersion, relaxed 32 placings of 2 pairs of endings, and has a work of separation of 0.90 J/m² for this one", "BaTiO₃ ends, before relaxing and in one cell of its face, in TiO₂, BaO at 2.0 Å", "Rb₂S ends, before relaxing and in one cell of its face, in Rb, S at 1.1 Å, Rb at 2.2 Å"], "other_endings": ["in the same DFT with BaTiO₃ ending in BaO, TiO₂ at 2.0 Å, which ranks 0.55 J/m² behind: valence offset −0.02 eV, conduction offset −0.57 eV, dipole −0.42 eV and work of separation 0.28 J/m², with a bare ionisation energy of 3.91 eV for BaTiO₃ and Rb–O nearest across (its joined cell's furthest atom, of Rb, moved 0.44 Å)"], "bonding": "shortest distance across 2.37 Å (S–Ti, the film's atom first); contacts within 1.17 times their covalent radii and 0.7 Å of both atoms' shortest: S–Ti 2.5 per nm² at 2.37–2.41 Å, Rb–O 12.4 per nm² at 2.55–3.29 Å, Rb–Ti 2.5 per nm² at 3.03–3.33 Å", "structure": {"cell_A": [[-4.003, 4.013, 0.0], [-12.061, -8.027, 0.0], [0.0, 0.0, 53.76]], "symbols": "Ba O Ti O O Ba O Ti O O Ba O Ti O O Ba O Ti O O Ba O Ti O O Ba O Ti O O Ba O Ti O O Ba O Ti O O Ba O Ti O O Ba O Ti O O Ba O Ti O O Ba O Ti O O Ba O Ti O O Ba O Ti O O Ba O Ti O O Ba O Ti O O Ba O Ti O O Ba O Ti O O Ba O Ti O O Ba O Ti O O Ba O Ti O O Ba O Ti O O Ba O Ti O O Ba O Ti O O Ba O Ti O O Rb S Rb Rb S Rb Rb S Rb Rb S Rb Rb S Rb Rb S Rb Rb S Rb Rb S Rb Rb S Rb Rb S Rb Rb S Rb Rb S Rb Rb S Rb Rb S Rb Rb S Rb", "substrate_atoms": 125, "positions_from_the_learned_potential_A": [[-12.05, -4.02, 6.79], [-9.98, -1.95, 6.74], [-10.07, -2.04, 8.63], [-10.0, -3.95, 8.65], [-11.98, -1.97, 8.65], [-12.04, -4.01, 10.69], [-9.98, -1.95, 10.68], [-10.08, -2.05, 12.65], [-10.0, -3.93, 12.65], [-11.96, -1.96, 12.65], [-12.05, -4.01, 14.63], [-9.98, -1.95, 14.63], [-10.08, -2.05, 16.62], [-10.0, -3.93, 16.62], [-11.96, -1.96, 16.62], [-12.05, -4.01, 18.6], [-9.98, -1.95, 18.6], [-9.97, -1.93, 20.51], [-9.99, -3.96, 20.63], [-11.97, -1.96, 20.63], [-11.99, -3.95, 22.45], [-9.99, -1.96, 22.78], [-10.19, -2.16, 24.55], [-10.05, -4.05, 24.67], [-12.08, -2.01, 24.67], [-8.03, -4.02, 6.79], [-5.97, -1.95, 6.74], [-6.05, -2.04, 8.63], [-5.99, -3.95, 8.65], [-7.97, -1.97, 8.65], [-8.03, -4.01, 10.69], [-5.97, -1.95, 10.68], [-6.07, -2.05, 12.65], [-5.98, -3.93, 12.65], [-7.95, -1.96, 12.65], [-8.03, -4.01, 14.63], [-5.97, -1.95, 14.63], [-6.07, -2.05, 16.62], [-5.98, -3.93, 16.62], [-7.95, -1.96, 16.62], [-8.03, -4.01, 18.6], [-5.97, -1.95, 18.6], [-5.98, -1.94, 20.69], [-9.99, -0.01, 20.64], [-8.04, -1.97, 20.64], [-7.96, -3.94, 22.6], [-6.01, -1.99, 22.49], [-6.6, -2.57, 25.67], [-10.1, -0.2, 25.04], [-8.24, -2.07, 25.05], [-8.02, -0.0, 6.79], [-5.96, 2.06, 6.74], [-6.04, 1.97, 8.63], [-5.98, 0.07, 8.65], [-3.95, -1.97, 8.65], [-8.02, 0.0, 10.69], [-5.96, 2.06, 10.68], [-6.06, 1.97, 12.65], [-5.97, 0.08, 12.65], [-3.94, -1.96, 12.65], [-8.02, 0.01, 14.63], [-5.96, 2.06, 14.63], [-6.06, 1.97, 16.62], [-5.97, 0.08, 16.62], [-3.94, -1.96, 16.62], [-8.02, 0.01, 18.6], [-5.96, 2.06, 18.6], [-6.1, 1.94, 20.69], [-6.0, 0.03, 20.63], [-3.99, -1.98, 20.64], [-7.95, 0.08, 22.96], [-5.96, 2.06, 22.47], [-5.24, 2.79, 25.64], [-6.44, 1.61, 25.34], [-5.42, -1.38, 25.25], [-4.01, -0.0, 6.79], [-14.01, -5.96, 6.74], [-2.03, 1.97, 8.63], [-1.97, 0.07, 8.65], [-3.94, 2.05, 8.65], [-4.01, 0.0, 10.69], [-14.01, -5.96, 10.68], [-2.04, 1.97, 12.65], [-1.96, 0.08, 12.65], [-3.93, 2.06, 12.65], [-4.01, 0.01, 14.63], [-14.01, -5.97, 14.63], [-2.04, 1.97, 16.62], [-1.96, 0.08, 16.62], [-3.93, 2.06, 16.62], [-4.01, 0.01, 18.6], [-14.01, -5.97, 18.6], [-2.08, 1.94, 20.51], [-1.96, 0.11, 20.6], [-3.9, 2.06, 20.6], [-4.1, -0.1, 23.14], [-14.01, -5.96, 22.61], [-13.85, -5.8, 24.37], [-1.84, 0.34, 24.9], [-3.68, 2.15, 24.9], [-16.06, -4.02, 6.79], [-9.99, -5.96, 6.74], [-10.08, -6.05, 8.63], [-14.02, -3.95, 8.65], [-11.99, -5.98, 8.65], [-16.06, -4.01, 10.69], [-9.99, -5.96, 10.68], [-10.09, -6.06, 12.65], [-14.01, -3.93, 12.65], [-11.97, -5.97, 12.65], [-12.06, -8.02, 14.63], [-9.99, -5.97, 14.63], [-10.09, -6.06, 16.62], [-14.01, -3.93, 16.62], [-11.97, -5.97, 16.62], [-12.06, -8.02, 18.6], [-9.99, -5.97, 18.6], [-10.05, -6.02, 20.5], [-14.0, -3.92, 20.61], [-11.95, -5.97, 20.61], [-4.04, 3.98, 22.54], [-10.0, -5.98, 22.6], [-10.04, -6.01, 24.37], [-13.97, -3.92, 24.62], [-11.97, -5.92, 24.61], [-8.68, -4.65, 47.02], [-9.56, -1.52, 45.93], [-11.81, -3.77, 44.83], [-9.55, -1.51, 42.59], [-11.79, -3.75, 41.52], [-8.68, -4.65, 40.45], [-11.78, -3.74, 38.21], [-8.67, -4.64, 37.14], [-9.56, -1.53, 36.08], [-8.66, -4.64, 33.84], [-9.56, -1.52, 32.77], [-11.8, -3.76, 31.94], [-9.58, -1.55, 29.5], [-11.69, -3.67, 28.77], [-8.84, -4.83, 27.23], [-7.33, 0.7, 47.02], [-4.21, -0.19, 45.93], [-6.45, -2.43, 44.83], [-4.19, -0.18, 42.59], [-6.44, -2.41, 41.52], [-7.33, 0.7, 40.45], [-6.43, -2.41, 38.21], [-7.32, 0.71, 37.14], [-4.21, -0.19, 36.08], [-7.31, 0.72, 33.84], [-4.2, -0.18, 32.77], [-6.35, -2.33, 31.59], [-4.17, -0.17, 27.29], [-6.61, -2.59, 28.1], [-7.82, 0.2, 26.94], [-14.04, -5.99, 47.02], [-10.91, -6.88, 45.93], [-5.1, 2.92, 44.83], [-10.9, -6.87, 42.59], [-5.08, 2.94, 41.52], [-14.03, -5.99, 40.45], [-5.07, 2.95, 38.21], [-14.03, -5.98, 37.14], [-10.91, -6.88, 36.08], [-14.02, -5.97, 33.84], [-10.91, -6.87, 32.77], [-5.21, 2.82, 31.46], [-10.77, -6.75, 29.58], [-4.94, 3.07, 28.0], [-13.61, -5.59, 27.35]], "relaxed_positions_A": [[-12.05, -4.02, 6.79], [-9.98, -1.95, 6.74], [-10.07, -2.04, 8.63], [-10.0, -3.95, 8.65], [-11.98, -1.97, 8.65], [-12.04, -4.01, 10.69], [-9.98, -1.95, 10.68], [-10.08, -2.05, 12.65], [-10.0, -3.93, 12.65], [-11.96, -1.96, 12.65], [-12.05, -4.01, 14.63], [-9.98, -1.95, 14.63], [-10.08, -2.05, 16.62], [-10.0, -3.93, 16.62], [-11.96, -1.96, 16.62], [-12.05, -4.01, 18.6], [-9.98, -1.95, 18.6], [-10.0, -1.9, 20.52], [-9.96, -4.02, 20.63], [-11.92, -1.99, 20.63], [-11.99, -3.96, 22.47], [-9.97, -1.97, 22.77], [-10.18, -2.17, 24.55], [-10.04, -4.06, 24.65], [-12.07, -2.02, 24.65], [-8.03, -4.02, 6.79], [-5.97, -1.95, 6.74], [-6.05, -2.04, 8.63], [-5.99, -3.95, 8.65], [-7.97, -1.97, 8.65], [-8.03, -4.01, 10.69], [-5.97, -1.95, 10.68], [-6.07, -2.05, 12.65], [-5.98, -3.93, 12.65], [-7.95, -1.96, 12.65], [-8.03, -4.01, 14.63], [-5.97, -1.95, 14.63], [-6.07, -2.05, 16.62], [-5.98, -3.93, 16.62], [-7.95, -1.96, 16.62], [-8.03, -4.01, 18.6], [-5.97, -1.95, 18.6], [-6.03, -1.89, 20.7], [-9.96, -0.05, 20.64], [-8.0, -2.0, 20.63], [-7.95, -3.93, 22.62], [-6.0, -2.01, 22.5], [-6.58, -2.58, 25.67], [-10.09, -0.2, 25.02], [-8.22, -2.06, 25.03], [-8.02, -0.0, 6.79], [-5.96, 2.06, 6.74], [-6.04, 1.97, 8.63], [-5.98, 0.07, 8.65], [-3.95, -1.97, 8.65], [-8.02, 0.0, 10.69], [-5.96, 2.06, 10.68], [-6.06, 1.97, 12.65], [-5.97, 0.08, 12.65], [-3.94, -1.96, 12.65], [-8.02, 0.01, 14.63], [-5.96, 2.06, 14.63], [-6.06, 1.97, 16.62], [-5.97, 0.08, 16.62], [-3.94, -1.96, 16.62], [-8.02, 0.01, 18.6], [-5.96, 2.06, 18.6], [-6.13, 1.99, 20.69], [-6.01, 0.03, 20.64], [-3.98, -1.97, 20.63], [-7.97, 0.12, 22.98], [-5.96, 2.06, 22.48], [-5.25, 2.76, 25.63], [-6.42, 1.55, 25.3], [-5.38, -1.41, 25.26], [-4.01, -0.0, 6.79], [-14.01, -5.96, 6.74], [-2.03, 1.97, 8.63], [-1.97, 0.07, 8.65], [-3.94, 2.05, 8.65], [-4.01, 0.0, 10.69], [-14.01, -5.96, 10.68], [-2.04, 1.97, 12.65], [-1.96, 0.08, 12.65], [-3.93, 2.06, 12.65], [-4.01, 0.01, 14.63], [-14.01, -5.97, 14.63], [-2.04, 1.97, 16.62], [-1.96, 0.08, 16.62], [-3.93, 2.06, 16.62], [-4.01, 0.01, 18.6], [-14.01, -5.97, 18.6], [-2.09, 1.95, 20.52], [-1.95, 0.09, 20.59], [-3.9, 2.05, 20.6], [-4.15, -0.08, 23.15], [-14.0, -5.97, 22.61], [-13.85, -5.82, 24.38], [-1.88, 0.31, 24.88], [-3.69, 2.16, 24.87], [-16.06, -4.02, 6.79], [-9.99, -5.96, 6.74], [-10.08, -6.05, 8.63], [-14.02, -3.95, 8.65], [-11.99, -5.98, 8.65], [-16.06, -4.01, 10.69], [-9.99, -5.96, 10.68], [-10.09, -6.06, 12.65], [-14.01, -3.93, 12.65], [-11.97, -5.97, 12.65], [-12.06, -8.02, 14.63], [-9.99, -5.97, 14.63], [-10.09, -6.06, 16.62], [-14.01, -3.93, 16.62], [-11.97, -5.97, 16.62], [-12.06, -8.02, 18.6], [-9.99, -5.97, 18.6], [-10.07, -6.0, 20.51], [-13.99, -3.95, 20.61], [-11.94, -5.99, 20.61], [-4.04, 3.97, 22.55], [-9.99, -6.0, 22.6], [-10.03, -6.02, 24.37], [-13.96, -3.93, 24.6], [-11.96, -5.95, 24.59], [-8.66, -4.64, 46.99], [-9.54, -1.51, 45.9], [-11.79, -3.76, 44.8], [-9.53, -1.5, 42.56], [-11.77, -3.74, 41.49], [-8.66, -4.64, 40.43], [-11.76, -3.73, 38.18], [-8.65, -4.63, 37.12], [-9.54, -1.52, 36.05], [-8.64, -4.62, 33.81], [-9.54, -1.51, 32.74], [-11.79, -3.76, 31.92], [-9.57, -1.55, 29.5], [-11.7, -3.67, 28.74], [-8.84, -4.82, 27.23], [-7.31, 0.71, 46.99], [-4.19, -0.17, 45.9], [-6.43, -2.42, 44.8], [-4.17, -0.16, 42.56], [-6.42, -2.4, 41.49], [-7.31, 0.71, 40.43], [-6.41, -2.39, 38.18], [-7.3, 0.72, 37.12], [-4.19, -0.18, 36.05], [-7.29, 0.73, 33.81], [-4.18, -0.17, 32.74], [-6.33, -2.32, 31.56], [-4.19, -0.19, 27.34], [-6.61, -2.6, 28.08], [-7.8, 0.21, 26.98], [-14.02, -5.98, 46.99], [-10.89, -6.86, 45.9], [-5.08, 2.93, 44.8], [-10.88, -6.85, 42.56], [-5.06, 2.95, 41.49], [-14.01, -5.98, 40.43], [-5.06, 2.96, 38.18], [-14.01, -5.97, 37.12], [-10.9, -6.87, 36.05], [-14.0, -5.96, 33.81], [-10.89, -6.86, 32.74], [-5.19, 2.83, 31.43], [-10.79, -6.76, 29.57], [-4.96, 3.05, 27.96], [-13.66, -5.62, 27.39]], "largest_force_eV_per_A": 0.057}, "notes_on_the_results": {"warnings": ["The joined cell has rearranged, moving an atom of O in BaTiO₃ by 1.7 Å and an atom of Rb in Rb₂S by 2.1 Å, and another search could end elsewhere.", "The crystals have begun to react or mix, and the values include that. These atoms have lost at least half of their shortest bonds to their own crystal, and are bonded to the other: 2 O of BaTiO₃ (from Ti to Rb)."]}, "run_times": ["structure search with the learned potential PET-MAD and D3 (170 atoms): 403 s on 16 vCPUs (Intel Xeon).", "r²SCAN+rVV10 potentials and edges of a bulk crystal in our DFT code, 2 runs (3 to 5 atoms): 4 to 17 s each on 16 vCPUs (AMD EPYC, Intel Xeon).", "HSE06 band edges of a bulk crystal in our DFT code, 2 runs (3 to 5 atoms): 5 to 19 s each on 16 vCPUs (AMD EPYC, Intel Xeon).", "r²SCAN+rVV10 relaxation of a slab in our DFT code, 5 runs (45 to 170 atoms): 29 to 1,488 s each on 16 vCPUs (AMD EPYC, Intel Xeon).", "r²SCAN+rVV10 single point of a slab in our DFT code, 5 runs (45 to 170 atoms): 36 to 294 s each on 16 vCPUs (AMD EPYC, Intel Xeon)."]}